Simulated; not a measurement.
{"series": "The Σ27 (115)[1-10] symmetric tilt boundary in CsCl type crystals", "what_changes": "the crystal", "about": "These values are gathered from the members' own records, and the series may have further members that aren't given here. A pair of members is compared in the methods that have both. The methods disagree on it if two put it in opposite orders, each by more than any stated margin, and it's otherwise too close to tell if one is within that margin. Signs are counted likewise. A percentage is null where the mean size is within the margin. Agreement between methods doesn't show that they're right.", "quantities": [{"quantity": "the boundary's energy, in J/m²", "methods_and_checks": [{"for": ["CoAl"], "about": "DFT at 0 K in the DFT code, on the lowest form that a search with potentials found, but for any that was set aside. The boundary has the crystal's own composition. The parted faces keep the boundary's repeat, with no larger reconstruction, and may keep part of the boundary. A larger repeat or a further search may find a weaker cut. Our energies of conducting compounds' boundaries have no lab check, as we found no usable measurement."}, {"for": ["IrAl", "NiAl", "RhAl", "RuAl"], "about": "DFT at 0 K in the DFT code, on the lowest form that a search with potentials found, but for any that was set aside. r²SCAN relaxed it, and PBEsol and RPBE are single points, scaled to their own bulk volumes. The boundary has the crystal's own composition. The parted faces keep the boundary's repeat, with no larger reconstruction, and may keep part of the boundary. A larger repeat or a further search may find a weaker cut. Our energies of conducting compounds' boundaries have no lab check, as we found no usable measurement."}], "members": [{"member": "CoAl"}, {"member": "IrAl", "r²SCAN": 1.451, "PBEsol": 1.407, "RPBE": 1.212}, {"member": "NiAl", "r²SCAN": 1.198, "PBEsol": 1.112, "RPBE": 0.979}, {"member": "RhAl", "r²SCAN": 1.469, "PBEsol": 1.426, "RPBE": 1.231}, {"member": "RuAl", "r²SCAN": 1.733, "PBEsol": 1.74, "RPBE": 1.543}]}, {"quantity": "the work of separation, in J/m²", "methods_and_checks": [{"for": ["CoAl"], "about": "DFT at 0 K in the DFT code, on the lowest form that a search with potentials found, but for any that was set aside. The boundary has the crystal's own composition. The parted faces keep the boundary's repeat, with no larger reconstruction, and may keep part of the boundary. A larger repeat or a further search may find a weaker cut. Our energies of conducting compounds' boundaries have no lab check, as we found no usable measurement."}, {"for": ["IrAl", "NiAl", "RhAl", "RuAl"], "about": "DFT at 0 K in the DFT code, on the lowest form that a search with potentials found, but for any that was set aside. r²SCAN relaxed it, and PBEsol and RPBE are single points, scaled to their own bulk volumes. The boundary has the crystal's own composition. The parted faces keep the boundary's repeat, with no larger reconstruction, and may keep part of the boundary. A larger repeat or a further search may find a weaker cut. Our energies of conducting compounds' boundaries have no lab check, as we found no usable measurement."}], "members": [{"member": "CoAl"}, {"member": "IrAl", "r²SCAN": 3.79, "PBEsol": 4.01, "RPBE": 3.19}, {"member": "NiAl", "r²SCAN": 3.77, "PBEsol": 3.91, "RPBE": 3.08}, {"member": "RhAl", "r²SCAN": 3.57, "PBEsol": 3.8, "RPBE": 2.97}, {"member": "RuAl", "r²SCAN": 3.65, "PBEsol": 3.95, "RPBE": 3.16}]}, {"quantity": "the excess volume, in Å³/Å²", "methods_and_checks": [{"for": ["CoAl"], "about": "DFT at 0 K in the DFT code, on the lowest form that a search with potentials found, but for any that was set aside. The boundary has the crystal's own composition. The parted faces keep the boundary's repeat, with no larger reconstruction, and may keep part of the boundary. A larger repeat or a further search may find a weaker cut. Our energies of conducting compounds' boundaries have no lab check, as we found no usable measurement."}, {"for": ["IrAl", "NiAl", "RhAl", "RuAl"], "about": "DFT at 0 K in the DFT code, on the lowest form that a search with potentials found, but for any that was set aside. r²SCAN relaxed it, and PBEsol and RPBE are single points, scaled to their own bulk volumes. The boundary has the crystal's own composition. The parted faces keep the boundary's repeat, with no larger reconstruction, and may keep part of the boundary. A larger repeat or a further search may find a weaker cut. Our energies of conducting compounds' boundaries have no lab check, as we found no usable measurement."}], "members": [{"member": "CoAl"}, {"member": "IrAl", "r²SCAN": 0.46}, {"member": "NiAl", "r²SCAN": 0.34}, {"member": "RhAl", "r²SCAN": 0.41}, {"member": "RuAl", "r²SCAN": 0.25}]}]}